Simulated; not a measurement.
{"series": "Pairs of Mg on a site of C with a defect between the sites in diamond, at the charge -1", "what_changes": "the partner", "about": "These values are gathered from the members' own records, and the series may have further members that aren't given here. A pair of members is compared in the methods that have both. The methods disagree on it if two put it in opposite orders, each by more than any stated margin, and it's otherwise too close to tell if one is within that margin. Signs are counted likewise. A percentage is null where the mean size is within the margin. Agreement between methods doesn't show that they're right.", "quantities": [{"quantity": "the relaxation volume with the Fermi level tied to the valence band's edge, in Å³", "methods_and_checks": ["Plane-wave PAW DFT, from supercells' stresses, with each method on its own lattice. Against measurements, and as a share of their mean size, HSE06 missed the volumes of 12 dopants in Si, Ge, GaAs and diamond by 20% on average, the pressure shifts of 16 levels in Si, Ge, GaAs and InP by 19%, and the traceless dipoles of 6 defects in Si and diamond by 26%, with every clear sign right. Most of those levels' shifts are largely the band's own. No other host was checked, and so no oxide or nitride."], "members": [{"member": "an interstitial C", "HSE06": 19.2, "DD-r²SCAN": 19.3, "r²SCAN": 19.7}, {"member": "an interstitial H", "HSE06": 12.9, "DD-r²SCAN": 13.0, "r²SCAN": 13.3}], "agreement": {"margin": 0.7, "all methods": {"on_each_member's_sign": {"agree": 2, "disagree": 0}, "on_each_pair's_order": {"agree": 1, "disagree": 0}}, "DD-r²SCAN against HSE06": {"on_each_member's_sign": {"agree": 2, "disagree": 0}, "on_each_pair's_order": {"agree": 1, "disagree": 0}, "mean_difference": 0.1, "mean_absolute_difference_as_percent_of_the_mean_size": 0.6, "mean_absolute_difference_in_changes_between_members_as_percent_of_their_mean_size": 0.0}, "r²SCAN against HSE06": {"on_each_member's_sign": {"agree": 2, "disagree": 0}, "on_each_pair's_order": {"agree": 1, "disagree": 0}, "mean_difference": 0.45, "mean_absolute_difference_as_percent_of_the_mean_size": 2.8, "mean_absolute_difference_in_changes_between_members_as_percent_of_their_mean_size": 1.6}}}]}